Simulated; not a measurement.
{"property": "wetting of a surface by a metal: the energies of its first pseudomorphic layers", "metal": "Ta", "substrate": "Mg(0001)", "series": ["Whole layers on Mg(0001), by the metal", "Whole layers of Ta, by the substrate"], "slab": "The slab was cut from the bulk crystal, and its lowest 2 atoms are held. Its cell has 8 atoms.", "method": "Plane-wave PAW DFT, with a dipole correction, a 15×15 k-mesh and 0.15 eV of Gaussian smearing, from which the energies are extrapolated to none. r²SCAN+rVV10 (cutoff 450 eV) chose the structures. PBEsol (420 eV), rev-vdW-DF2 (420 eV) and RPBE (420 eV) relaxed those again wherever they give a value, with no wider search. Each of these has its own lattice constant, with r²SCAN+rVV10's c/a. In the DFT code each final energy had a search for lower electronic states with collinear spins, which doesn't try every magnetic order. There is no spin–orbit, zero-point or thermal term, and no vibrations were calculated. The free atom is in each method's lowest state, which needn't be the real atom's.", "search": "Each layer has one atom in the face's smallest cell. It was relaxed from each deep hollow of the best stack so far. Each method then relaxed the best again from a shifted start with no symmetry, while the other places may be saddles. The buried layer began as the first, with its atom and the substrate's top one swapped. The face's smallest cell allows nothing with a longer period, such as a slightly denser or looser layer, a dislocation, a ripple, or an alloy or antiferromagnetic order within a layer, any of which could lie lower. The clean face is unreconstructed too, which favours wetting where the real one reconstructs.", "definitions": "A layer's energy is the best stack's with it less the best without it, for each atom, over the unstrained bulk metal. If the first is negative, a whole layer is lower than large islands on this bare surface, so the metal wets it in equilibrium. If it's positive, this pseudomorphic layer alone doesn't wet.", "known_errors": "This method missed our own mark against measurements. In r²SCAN+rVV10 the first layer's sign gave the observed growth in 29 of 35 pairs, and wrongly said 'wets' in 1 and 'does not wet' in 5, while guessing that metals alone are wetted gets 29. Most of the latter misses are cobalt's. Real growth needn't be in equilibrium, and no nitride or carbide was among those pairs. On twelve of their own faces, metals' layers, which should be zero, were within 0.04 eV of it (about 1% of their cohesive energies). The smallest cell can hold a layer that isn't stable. Growing a stack layer by layer can miss a lower one. ", "layers'_energies_over_the_bulk_metal_eV": {"layer 1": {"r²SCAN+rVV10": 2.11, "PBEsol": 2.11, "rev-vdW-DF2": 2.05, "RPBE": 1.92}, "layer 2": {"r²SCAN+rVV10": -0.15, "PBEsol": -0.21, "rev-vdW-DF2": -0.21, "RPBE": -0.21}, "layer 3": {"r²SCAN+rVV10": 0.33, "PBEsol": 0.33, "rev-vdW-DF2": 0.32, "RPBE": 0.33}}, "agreement_on_the_sign": {"layer 1": "all 4 methods agree", "layer 2": "all 4 methods agree", "layer 3": "all 4 methods agree"}, "first_layer's_change_of_the_surface_energy_J_per_m2": {"r²SCAN+rVV10": 3.87, "PBEsol": 3.87, "rev-vdW-DF2": 3.73, "RPBE": 3.4}, "first_layer's_binding_against_free_atoms_eV": {"r²SCAN+rVV10": 6.19, "PBEsol": 6.82, "rev-vdW-DF2": 6.21, "RPBE": 5.56}, "first_layer_buried_under_the_substrate's_top_layer_over_lying_on_it_eV": {"r²SCAN+rVV10": -0.88, "PBEsol": -0.89, "rev-vdW-DF2": -0.86, "RPBE": -0.79}, "free_atom's_unpaired_electrons": {"r²SCAN+rVV10": 3.0, "PBEsol": 3.0, "rev-vdW-DF2": 3.0, "RPBE": 3.0}, "bulk_metal_cohesive_energy_eV": {"r²SCAN+rVV10": 8.31, "PBEsol": 8.93, "rev-vdW-DF2": 8.26, "RPBE": 7.48}, "in_r²SCAN+rVV10": {"surface_cell_ang": [[3.177, 0.0], [1.588, 2.751]], "bulk_metal": "bcc, with a = 3.294 Å", "principal_strains_of_the_layers_percent": {"against its own bcc (110)": [18.1, -3.6], "against fcc (111) at the same volume per atom": [8.2, 8.2]}, "clean_slab": {"work_function_eV": 3.81}, "with 1 layer": {"neighbours_beneath_from_the_first_layer_up": ["3 Mg at 2.98 Å, and straight above Mg at a depth of 4.95 Å"], "top_layer's_other_places_over_this_one_eV": {"3 Mg at 3.00 Å": 0.04}, "Hirshfeld_moments_from_the_first_layer_up_muB": [1.37], "top_layer's_d_band_centre_within_-10_to_8_eV_of_the_Fermi_level_eV": 0.8, "work_function_eV": 4.77, "atoms_ang": ["Mg 0.000 0.000 2.000", "Mg 3.177 1.834 4.570", "Mg 0.000 0.000 7.129", "Mg 3.177 1.834 9.681", "Mg 0.000 0.000 12.235", "Mg 3.177 1.834 14.784", "Mg 0.000 0.000 17.342", "Mg 3.177 1.834 19.941", "Ta 4.765 2.751 22.296"]}, "with 2 layers": {"neighbours_beneath_from_the_first_layer_up": ["2 Mg at 3.05 Å and 1 Mg at 3.09 Å, and straight above Mg at a depth of 5.02 Å", "2 Ta at 2.65 Å"], "top_layer's_other_places_over_this_one_eV": {"3 Ta at 2.69 Å, and straight above Mg at a depth of 4.47 Å": 0.24}, "Hirshfeld_moments_from_the_first_layer_up_muB": [0.07, 0.75], "top_layer's_d_band_centre_within_-10_to_8_eV_of_the_Fermi_level_eV": 1.2, "work_function_eV": 4.53, "atoms_ang": ["Mg 0.000 0.000 2.000", "Mg 3.177 1.834 4.570", "Mg 0.003 0.001 7.132", "Mg 3.183 1.837 9.686", "Mg 0.008 0.004 12.244", "Mg 3.184 1.837 14.793", "Mg 0.007 0.003 17.340", "Mg 3.172 1.830 19.903", "Ta 4.795 2.767 22.356", "Ta 7.161 4.133 24.482"]}, "with 3 layers": {"neighbours_beneath_from_the_first_layer_up": ["3 Mg at 3.05 Å, and straight above Mg at a depth of 4.99 Å", "2 Ta at 2.73 Å", "2 Ta at 2.67 Å, and straight above Ta at a depth of 4.37 Å"], "top_layer's_other_places_over_this_one_eV": {"3 Ta at 2.74 Å, and straight above Mg at a depth of 6.59 Å": 0.26}, "Hirshfeld_moments_from_the_first_layer_up_muB": [0.03, 0.04, 0.76], "top_layer's_d_band_centre_within_-10_to_8_eV_of_the_Fermi_level_eV": 1.19, "work_function_eV": 4.44, "atoms_ang": ["Mg 0.000 0.000 2.000", "Mg 3.177 1.834 4.570", "Mg 0.000 -0.001 7.129", "Mg 3.177 1.833 9.681", "Mg 0.000 -0.001 12.234", "Mg 3.178 1.833 14.779", "Mg -0.003 -0.004 17.323", "Mg 3.168 1.827 19.880", "Ta 4.761 2.747 22.317", "Ta 7.109 4.102 24.532", "Ta 9.476 5.468 26.682"]}, "with the buried layer": {"top_atoms_ang": ["Mg 3.177 1.834 14.793", "Mg 0.000 0.000 17.370", "Ta 3.177 1.834 19.774", "Mg 6.354 3.668 22.100"]}}, "run_times": ["r²SCAN+rVV10 relaxation of a bulk metal in the DFT code, 2 runs (1 to 2 atoms): 12 to 15 s each on 8 vCPUs (AMD EPYC).", "r²SCAN+rVV10 relaxation of a clean slab (8 atoms): 35 s on 16 vCPUs (AMD EPYC).", "r²SCAN+rVV10 relaxation of whole layers, with the search for lower states, in the DFT code, 11 runs (9 to 11 atoms): 96 to 569 s each on 8 vCPUs (AMD EPYC).", "r²SCAN+rVV10 relaxation of whole layers from a shifted start, with no symmetry, in the DFT code, 4 runs (9 to 11 atoms): 109 to 131 s each on 8 vCPUs (AMD EPYC, Intel Xeon).", "PBEsol relaxation of a bulk metal in the DFT code, 2 runs (1 to 2 atoms): 7 to 8 s each on 8 vCPUs (AMD EPYC).", "PBEsol relaxation of a clean slab (8 atoms): 5 s on 16 vCPUs (AMD EPYC).", "PBEsol relaxation of whole layers, with the search for lower states, in the DFT code, 4 runs (9 to 11 atoms): 40 to 157 s each on 8 vCPUs (AMD EPYC).", "PBEsol relaxation of whole layers from a shifted start, with no symmetry, in the DFT code, 4 runs (9 to 11 atoms): 31 to 73 s each on 8 vCPUs (AMD EPYC).", "rev-vdW-DF2 relaxation of a bulk metal in the DFT code, 2 runs (1 to 2 atoms): 11 to 13 s each on 8 vCPUs (AMD EPYC).", "rev-vdW-DF2 relaxation of a clean slab (8 atoms): 8 s on 16 vCPUs (AMD EPYC).", "rev-vdW-DF2 relaxation of whole layers, with the search for lower states, in the DFT code, 4 runs (9 to 11 atoms): 90 to 176 s each on 8 vCPUs (AMD EPYC).", "rev-vdW-DF2 relaxation of whole layers from a shifted start, with no symmetry, in the DFT code, 4 runs (9 to 11 atoms): 43 to 78 s each on 8 vCPUs (AMD EPYC).", "RPBE relaxation of a bulk metal in the DFT code, 2 runs (1 to 2 atoms): 7 to 9 s each on 8 vCPUs (AMD EPYC).", "RPBE relaxation of a clean slab (8 atoms): 5 s on 16 vCPUs (AMD EPYC).", "RPBE relaxation of whole layers, with the search for lower states, in the DFT code, 4 runs (9 to 11 atoms): 69 to 201 s each on 8 vCPUs (AMD EPYC).", "RPBE relaxation of whole layers from a shifted start, with no symmetry, in the DFT code, 4 runs (9 to 11 atoms): 40 to 197 s each on 8 vCPUs (AMD EPYC).", "r²SCAN+rVV10 single point of a clean slab, with the search for lower states, in the DFT code (8 atoms): 29 s on 16 vCPUs (AMD EPYC).", "r²SCAN+rVV10 states of a free atom in the DFT code (1 atoms): 49 s on 8 vCPUs (AMD EPYC).", "PBEsol single point of a clean slab, with the search for lower states, in the DFT code (8 atoms): 26 s on 16 vCPUs (AMD EPYC).", "PBEsol states of a free atom in the DFT code (1 atoms): 16 s on 8 vCPUs (AMD EPYC).", "rev-vdW-DF2 single point of a clean slab, with the search for lower states, in the DFT code (8 atoms): 26 s on 16 vCPUs (AMD EPYC).", "rev-vdW-DF2 states of a free atom in the DFT code (1 atoms): 31 s on 8 vCPUs (AMD EPYC).", "RPBE single point of a clean slab, with the search for lower states, in the DFT code (8 atoms): 23 s on 16 vCPUs (AMD EPYC).", "RPBE states of a free atom in the DFT code (1 atoms): 17 s on 8 vCPUs (AMD EPYC)."]}